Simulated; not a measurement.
{"formula": "Mg11Au4In9", "space_group": "Cmmm", "property": "plasma frequency and Fermi velocity", "method": {"name": "r²SCAN", "program": "The DFT code and BoltzTraP2 26.3.1", "known_error": "In our tests on 28 metals, its plasma frequencies missed the measured ones by 13% in the median and were mostly too high, most of all in the magnets Fe and FeSn, at 1.7 and 2.6 times the measured."}, "notes": ["The sums over the Fermi surface are at 300 K, without spin–orbit coupling. The plasma frequency is Drude's, unscreened. All electrons are taken to have one mean free path λ, which isn't calculated. Correlations that make electrons heavier are left out."], "caution": "Some of these results are doubtful; see the notes after them.", "values": {"plasma_frequency_eV": 5.91, "rms_fermi_velocity_1e5_m_per_s": 9.04, "resistivity_times_mean_free_path_1e-16_ohm_m2": 13.6, "lowest_plasma_frequency_eV": 5.14, "highest_plasma_frequency_eV": 7.13, "resistivity_times_mean_free_path_along_best_axis_1e-16_ohm_m2": 10.3, "resistivity_times_mean_free_path_along_worst_axis_1e-16_ohm_m2": 16.8}, "structure": {"cell": {"a": 13.983, "b": 20.941, "c": 3.484}, "sites": [["Mg", "2a", 0, 0, 0], ["Mg", "4g", 0.3113, 0, 0], ["Mg", "4i", 0, 0.1553, 0], ["Mg", "4i", 0, 0.3743, 0], ["Mg", "8p", 0.2392, 0.174, 0], ["Au", "8q", 0.1524, 0.3982, 0.5], ["In", "2c", 0.5, 0, 0.5], ["In", "8q", 0.1075, 0.2596, 0.5], ["In", "8q", 0.142, 0.0736, 0.5]], "relaxed_in": "r²SCAN", "starting_structure": "a guess, made by putting other elements into another crystal's structure, and relaxing or resizing it with learned potentials"}, "ground_state": {"method": "r²SCAN", "program": "dft", "energy_above_hull_meV_per_atom": 8, "magnetic_order": "none"}, "notes_on_the_results": {"notes": ["The plasma frequency is 7.13 eV along c, 5.25 along a and 5.14 along b, with a root mean square of 5.91. On their own k-mesh, these sums have 0.35 states per eV and atom at the Fermi level.", "The resistivity times λ is 10.3 × 10⁻¹⁶ Ω m² along c, 15.6 along a and 16.8 along b, with a harmonic mean of 13.6.", "A check of the slopes at some points suggests that the interpolation makes the plasma frequency about 3% too low."]}, "run_times": {"this_property": ["r²SCAN single point with band energies, 27 runs (24 atoms, 108 k-points): from 14 s (bands at 36 k-points) to 6.2 min (bands at 864 k-points) on 16 vCPUs, summing to 63 min.", "BoltzTraP2, band interpolation and Boltzmann transport, 5 runs (24 atoms, 13 bands): from 5 s (36 irreducible k-points) to 22 s (1,323 irreducible k-points) on 4 vCPUs (AMD EPYC), summing to 58 s.", "BoltzTraP2, band interpolation and Boltzmann transport, 2 runs (24 atoms, 13 bands): 52 s (3,586 irreducible k-points) and 5.1 min (9,504 irreducible k-points) on 32 vCPUs.", "Together these used 20 vCPU-hours."]}}